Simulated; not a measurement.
{"formula": "Y7Co6Al7", "space_group": "P4/mbm", "property": "Bader charges", "method": {"name": "r²SCAN, with Bader's analysis of the density", "program": "our DFT code", "known_error": "In our tests on over 100 crystals, our DFT code's and VASP's mean charges of an element differed by 0.01 e in the median, and by about 0.3 e at most, in perchlorates, where our DFT code's match a calculation with all the electrons."}, "notes": ["Sites are numbered by element in the order of the structure's list, and are given only where an element's atoms differ by 0.05 e or more.", "A range is over the atoms of one site, which the magnetic order or its distortion makes unlike.", "A Bader charge is not an oxidation state: in a salt it's usually smaller, and in an alloy it also counts how the atoms share the space.", "Our own script averages the atoms' charges, and gives any maximum of the density on a bond between two like atoms of a non-metal or metalloid to those atoms.", "Electrons between the atoms, as in an electride, count as an atom's unless the density has a maximum there.", "The remaining notes are on the crystal's structure and ground state.", "r²SCAN can give a metal moments that are too large, or that the real one lacks, and can choose the wrong order."], "caution": "The crystal's structure or ground state is in some doubt; see the notes after the results.", "structure": {"cell": {"a": 13.441, "c": 4.13}, "sites": [["Y", "2a", 0, 0, 0], ["Y", "4h", 0.1317, 0.6317, 0.5], ["Y", "8i", 0.0462, 0.2623, 0], ["Co", "4h", 0.4255, 0.9255, 0.5], ["Co", "8i", 0.1644, 0.7842, 0], ["Al", "2d", 0, 0.5, 0], ["Al", "4h", 0.2873, 0.7873, 0.5], ["Al", "8j", 0.0958, 0.8624, 0.5]], "relaxed_in": "r²SCAN", "starting_structure": "a guess, made by putting other elements into another crystal's structure, and relaxing or resizing it with learned potentials"}, "values": {"mean_charges_e": {"Y": 1.49, "Co": -2.09, "Al": 0.31}, "charges_of_unlike_sites_e": {"Y1": 1.43, "Y2": 1.49, "Y3": 1.5, "Co1": {"from": -2.03, "to": -1.98}, "Co2": -2.14, "Al1": 0.5, "Al2": 0.68, "Al3": 0.08}, "mean_basin_volumes_Å3": {"Y": 16.2, "Co": 23.8, "Al": 16.7}}, "ground_state": {"method": "r²SCAN", "program": "our DFT code", "energy_above_hull_meV_per_atom": 0, "magnetic_order": "ferrimagnetic", "kind_of_order_is_decided_in_this_method": false}, "notes_on_the_results": {"notes": ["The remaining notes are on the crystal's structure and ground state.", "The magnetic order is undecided, since the lowest states are too close to rank with confidence.", "In its magnetic order, a distortion shifts atoms by up to 0.01 Å, which is averaged out in the structure that is given."]}, "run_times": {"this_property": ["Our DFT code, r²SCAN single point with Bader charges (80 atoms, 96 k-points, spin-polarised): 79 min on 16 vCPUs (Intel Xeon)."]}}